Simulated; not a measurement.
{"material": "P-3m1 Ti₂O(0001) on R-3m RbPrSe₂(0001)", "family": "metals on semiconductors and insulators", "design": {"substrate": "RbPrSe2", "film": "Ti2O", "fit": 1}, "method": "One abrupt interface between two stoichiometric slabs in vacuum, at 0 K, with the film strained to the substrate. Indices are on the axes of each space group's standard setting. Each crystal was relaxed beforehand in r²SCAN+rVV10 in VASP. The learned potential PET-MAD ranked its faces and endings, and with D3 chose the arrangement, and but for magnetic metals and some other magnets set the film's thinning and inner displacements and each slab's far face, which DFT holds as they are. r²SCAN+rVV10 in our DFT code (PAW, 480 eV, dipole correction) relaxed up to 6 Å on each side of the interface, and the same atoms of each slab alone, for up to three pairs of endings. The values are those of the pair with the highest work of separation less the cost of its two cuts, which is the potential's less what the bare slabs gain in DFT. Band edges are those of the unstrained bulk crystals in HSE06, plus any spin–orbit shift from r²SCAN in VASP, lined up by the atoms' potentials in each slab's middle, and followed to the interface along any field there.", "check_against_measurements": {"summary": "The barriers were compared with published measurements on 249 pairs, whatever face was measured and with a pair's two barriers related by its measured gap, and were 0.45 eV off for electrons and 0.53 for holes (root mean square), with the largest misses on wide gaps. Their differences between two substrates under one metal beat predicting none, though for electrons only narrowly without the gaps of over 5 eV, but those between two metals on one substrate didn't: they were 0.44 eV off against 0.38, though 70% of those measured at 0.2 eV or more had the right sign. The works were compared with those of 62 pairs, mostly from liquid drops on ceramics or glass and then raised by 28% (the median by which the solid metals' calculated surface energies exceed their liquids' measured surface tensions), and were 0.76 J/m² too high on average, most of all on nitrides, SiC and diamond, and their differences were worse than predicting none (1.04 against 0.54 J/m²). The dipole is unchecked. Where two metals' barriers were calculated to differ by 0.65 eV or more, the measured difference was typically a third of that, so a ranking of metals is the calculation's, and may not hold in real contacts. The 25 electron barriers that were calculated at 0.6 eV or less, with 1.5 eV or more for holes, were 0.5 eV too low on average. About a fifth of the library was added after this comparison: most of its magnets, ordered alloys and semimetals, every crystal of over 24 atoms, and those with Pr, Nd or a noble gas. Eleven electron barriers with those metals, seven of them Cr's, were then 0.77 eV off, or 0.43 without Cr on BN, which was 2.2 eV too low. Three more were stopped unfinished.", "properties": {"electron barrier": {"bar": "missed, with an error in a change of substrate of 0.63 eV, against a bar of 0.40 and 1.31 for predicting no change", "least_change_taken_as_resolved": "0.65 eV"}, "hole barrier": {"bar": "missed, with an error in a change of substrate of 0.80 eV, against a bar of 0.40 and 1.71 for predicting no change", "least_change_taken_as_resolved": "0.8 eV"}}, "failed": {"a barrier's change between two metals on one substrate": "an error of 0.44 eV, against a bar of 0.40 and 0.38 for predicting no change", "work of separation": "an error in a change of 1.04 J/m², against a bar of 0.45 and 0.54 for predicting no change"}}, "known_limit": "Against measurements of liquid metals on crystals with a gap, this method's works of separation did worse than predicting no change. They are those of ideal, clean faces, and can be many times the measured ones, above all on diamond, SiC and nitrides.", "warnings": ["The 4f electrons of Pr are held in the core, as for a trivalent atom, by pslibrary's PAW files with an added f projector that was set by agreement with VASP.", "In real RbPrSe₂, 4f levels can lie inside this gap, which may then be narrower, and neither code has them.", "Nothing tests how far the two crystals would react in time, or whether this interface could be grown. Other faces, endings or oxygen contents can give very different values."], "caution": "Some of these results are doubtful; see the notes after them.", "substrate": {"formula": "RbPrSe2", "space_group": "R-3m", "lattice_lengths_A": [4.378, 4.378, 23.768], "face": "(0001)", "cells_in_the_ending": 2, "outer_planes_before_relaxing": "Rb, Se₂ at 2.3 Å", "on_the_relaxed_bare_face": "each element's outermost atom lies at a depth of 0.0 Å for Rb, 2.0 Å for Se and 3.6 Å for Pr", "hse06_gap_eV": 2.51, "r2scan_rvv10_gap_without_spin_orbit_coupling_eV": 2.19, "spin_orbit_coupling_included": true, "bare_ionisation_energy_eV": 2.29, "bare_electron_affinity_eV": -0.22}, "film": {"formula": "Ti2O", "space_group": "P-3m1", "lattice_lengths_A": [2.948, 2.948, 4.814], "face": "(0001)", "cells_in_the_ending": 1, "outer_planes_before_relaxing": "O, Ti at 1.3 Å", "on_the_relaxed_bare_face": "each element's outermost atom lies at a depth of 0.0 Å for O and 0.9 Å for Ti", "note": "The lattice lengths are the unstrained crystal's, and the bare levels the strained film's.", "bare_work_function_eV": 5.43}, "fit": "9 cells of Ti₂O(0001) on 4 of RbPrSe₂(0001), with [2-1-10] along [1-210], in 66.4 Å² and 129 atoms; the film is strained by −1.0% and −1.0% in the plane and +0.7% along its normal", "values": {"electron_barrier_eV": 2.44, "hole_barrier_eV": 0.07, "work_of_separation_J_per_m2": 0.4, "shortest_distance_across_A": 2.87, "interface_dipole_eV": 3.2}, "standard_errors": {"electron_barrier_eV": 0.2, "hole_barrier_eV": 0.2, "interface_dipole_eV": 0.2}, "definitions": {"electron_barrier_eV": "The substrate's conduction edge less the Fermi level.", "hole_barrier_eV": "The Fermi level less the substrate's valence edge.", "work_of_separation_J_per_m2": "The energy to part the interface into two relaxed slabs, with the film still strained.", "shortest_distance_across_A": "The shortest distance between an atom of the substrate and one of the film.", "interface_dipole_eV": "How far joining raises the film's levels against the substrate's, from where a common vacuum level puts them.", "standard_errors": "Rough allowances for tied endings, a field in a slab, charge in r²SCAN's bands or a semimetal's gap on the k-mesh. They aren't statistical, and leave out the method's own error."}, "search": ["the learned potential PET-MAD, with D3's dispersion, relaxed 32 placings of 2 pairs of endings, and has a work of separation of 0.66 J/m² for this one", "RbPrSe₂(0001) is made neutral by a partly filled outer plane, and ends, before relaxing and in 2 cells of its face, in Rb, Se₂ at 2.3 Å", "Ti₂O ends, before relaxing and in one cell of its face, in O, Ti at 1.3 Å", "the potential has no spin, and was given La in place of Pr"], "other_endings": ["in the same DFT with Ti₂O ending in Ti, Ti at 2.2 Å, which ranks 0.13 J/m² behind: electron barrier 2.44 eV, hole barrier 0.07 eV, dipole +2.53 eV and work of separation 0.27 J/m², with a bare work function of 4.75 eV for Ti₂O and Ti–Rb nearest across (its joined cell's furthest atom, of Rb, moved 0.28 Å; less sure, for charge in r²SCAN's own bands)"], "bonding": "shortest distance across 2.87 Å (O–Rb, the film's atom first); contacts within 1.17 times their covalent radii and 0.7 Å of both atoms' shortest: O–Rb 7.5 per nm² at 2.87–3.28 Å, Ti–Rb 1.5 per nm² at 3.59 Å", "structure": {"cell_A": [[-8.756, 0.0, 0.0], [4.378, -7.583, 0.0], [0.0, 0.0, 51.84]], "symbols": "Rb Se Se Pr Pr Se Se Rb Rb Se Se Pr Pr Se Se Rb Rb Se Se Pr Pr Se Se Rb Rb Se Se Pr Pr Se Se Rb Rb Se Se Pr Pr Se Se Rb Rb Se Se Pr Pr Se Se Rb Ti Ti O Ti Ti O Ti Ti O Ti Ti O Ti Ti O Ti Ti O Ti Ti O Ti Ti O Ti Ti O Ti Ti O Ti Ti O Ti Ti O Ti Ti O Ti Ti O Ti Ti O Ti Ti O Ti Ti O Ti Ti O Ti Ti O Ti Ti O Ti Ti O Ti Ti O Ti Ti O Ti Ti O Ti Ti O Ti Ti O Ti Ti O", "substrate_atoms": 48, "positions_from_the_learned_potential_A": [[-2.22, -3.81, 6.51], [-4.38, -5.06, 8.57], [-2.19, -1.27, 8.53], [0.02, -2.52, 10.17], [-4.4, -2.54, 10.2], [-2.19, -3.79, 11.82], [-6.57, -3.79, 11.82], [-2.19, -1.26, 14.16], [-4.38, -5.06, 14.16], [-4.38, -2.53, 16.5], [0.0, -2.53, 16.5], [-6.57, -3.79, 18.12], [-2.19, -3.79, 18.12], [-2.19, -1.26, 19.75], [-4.38, -5.06, 19.75], [0.0, -2.53, 22.08], [-4.38, -2.53, 22.08], [-2.21, -3.8, 24.32], [-6.55, -3.78, 24.34], [-4.39, -5.06, 26.06], [-2.18, -1.25, 25.97], [-0.01, -2.53, 27.52], [-4.35, -2.51, 27.59], [-2.08, -3.73, 29.83], [-4.41, -0.02, 6.51], [-6.57, -1.27, 8.57], [-0.01, -5.06, 8.53], [2.21, -6.31, 10.17], [-2.21, -6.33, 10.2], [0.0, -7.58, 11.82], [-4.38, -7.58, 11.82], [0.0, -5.06, 14.16], [-6.57, -1.26, 14.16], [-2.19, -6.32, 16.5], [2.19, -6.32, 16.5], [-4.38, -7.58, 18.12], [0.0, -7.58, 18.12], [0.0, -5.06, 19.75], [-6.57, -1.26, 19.75], [2.19, -6.32, 22.08], [-2.19, -6.32, 22.08], [-4.4, -0.0, 24.32], [-4.36, -7.56, 24.34], [-6.58, -1.27, 26.05], [0.01, -5.05, 25.97], [2.16, -6.33, 27.54], [-2.17, -6.3, 27.6], [-4.37, -0.01, 29.84], [-2.95, -6.28, 45.33], [-1.48, -5.44, 43.1], [-1.49, -7.12, 41.81], [-2.95, -6.28, 40.5], [-1.48, -5.44, 38.27], [-1.48, -7.12, 36.96], [-2.94, -6.28, 35.68], [-1.48, -5.44, 33.38], [-1.46, -7.12, 32.43], [2.89, -6.28, 45.33], [-4.4, -5.44, 43.1], [-4.4, -7.12, 41.81], [2.89, -6.28, 40.5], [-4.4, -5.44, 38.27], [-4.4, -7.12, 36.96], [2.9, -6.28, 35.67], [-4.4, -5.43, 33.33], [-4.4, -7.12, 32.41], [-0.03, -6.28, 45.33], [1.44, -5.44, 43.1], [1.43, -7.12, 41.81], [-0.03, -6.28, 40.5], [1.44, -5.44, 38.27], [1.44, -7.12, 36.96], [-0.02, -6.28, 35.69], [1.43, -5.43, 33.33], [1.42, -7.13, 32.41], [-4.41, -3.75, 45.33], [-2.94, -2.91, 43.1], [-2.95, -4.6, 41.81], [-4.41, -3.76, 40.5], [-2.94, -2.91, 38.27], [-2.94, -4.59, 36.96], [-4.4, -3.75, 35.68], [-2.94, -2.9, 33.39], [-2.93, -4.58, 32.43], [1.43, -3.75, 45.33], [-5.86, -2.91, 43.1], [-5.86, -4.6, 41.81], [1.43, -3.76, 40.5], [-5.86, -2.91, 38.27], [-5.86, -4.59, 36.96], [1.44, -3.75, 35.67], [-5.85, -2.9, 33.31], [-5.86, -4.59, 32.4], [-1.49, -3.75, 45.33], [-0.02, -2.91, 43.1], [-0.03, -4.6, 41.81], [-1.49, -3.76, 40.5], [-0.02, -2.91, 38.27], [-0.02, -4.59, 36.96], [-1.48, -3.75, 35.68], [-0.02, -2.91, 33.34], [-0.04, -4.6, 32.4], [-5.87, -1.22, 45.33], [-4.4, -0.39, 43.1], [-4.4, -2.07, 41.81], [-5.86, -1.23, 40.5], [-4.4, -0.39, 38.27], [-4.4, -2.07, 36.96], [-5.87, -1.23, 35.68], [-4.4, -0.38, 33.42], [-4.38, -2.05, 32.42], [-0.03, -1.22, 45.33], [-7.32, -0.39, 43.1], [-7.32, -2.07, 41.81], [-0.03, -1.23, 40.5], [-7.32, -0.39, 38.27], [-7.32, -2.07, 36.96], [-0.02, -1.23, 35.67], [-7.31, -0.38, 33.32], [-7.32, -2.06, 32.41], [-2.95, -1.22, 45.33], [-1.48, -0.39, 43.1], [-1.49, -2.07, 41.81], [-2.95, -1.23, 40.5], [-1.48, -0.39, 38.27], [-1.48, -2.07, 36.96], [-2.94, -1.23, 35.68], [-1.49, -0.38, 33.32], [-1.49, -2.08, 32.4]], "relaxed_positions_A": [[-2.22, -3.81, 6.51], [-4.38, -5.06, 8.57], [-2.19, -1.27, 8.53], [0.02, -2.52, 10.17], [-4.4, -2.54, 10.2], [-2.19, -3.79, 11.82], [-6.57, -3.79, 11.82], [-2.19, -1.26, 14.16], [-4.38, -5.06, 14.16], [-4.38, -2.53, 16.5], [0.0, -2.53, 16.5], [-6.57, -3.79, 18.12], [-2.19, -3.79, 18.12], [-2.19, -1.26, 19.75], [-4.38, -5.06, 19.75], [0.0, -2.53, 22.08], [-4.38, -2.53, 22.08], [-2.2, -3.8, 24.39], [-6.54, -3.78, 24.4], [-4.39, -5.06, 26.09], [-2.17, -1.25, 26.02], [0.01, -2.52, 27.59], [-4.34, -2.51, 27.64], [-2.07, -3.72, 29.84], [-4.41, -0.02, 6.51], [-6.57, -1.27, 8.57], [-0.01, -5.06, 8.53], [2.21, -6.31, 10.17], [-2.21, -6.33, 10.2], [0.0, -7.58, 11.82], [-4.38, -7.58, 11.82], [0.0, -5.06, 14.16], [-6.57, -1.26, 14.16], [-2.19, -6.32, 16.5], [2.19, -6.32, 16.5], [-4.38, -7.58, 18.12], [0.0, -7.58, 18.12], [0.0, -5.06, 19.75], [-6.57, -1.26, 19.75], [2.19, -6.32, 22.08], [-2.19, -6.32, 22.08], [-4.38, -0.0, 24.39], [-4.35, -7.56, 24.4], [-6.56, -1.26, 26.07], [0.02, -5.04, 26.02], [2.17, -6.33, 27.61], [-2.16, -6.29, 27.64], [-4.39, -0.02, 29.85], [-2.96, -6.28, 45.32], [-1.49, -5.44, 43.08], [-1.5, -7.12, 41.8], [-2.96, -6.28, 40.48], [-1.49, -5.44, 38.25], [-1.5, -7.13, 36.98], [-2.95, -6.28, 35.69], [-1.49, -5.44, 33.36], [-1.46, -7.12, 32.43], [2.88, -6.28, 45.32], [-4.41, -5.44, 43.08], [-4.42, -7.12, 41.8], [2.88, -6.28, 40.48], [-4.41, -5.44, 38.25], [-4.41, -7.12, 36.97], [2.88, -6.29, 35.68], [-4.41, -5.44, 33.31], [-4.41, -7.13, 32.42], [-0.04, -6.28, 45.32], [1.42, -5.44, 43.08], [1.42, -7.12, 41.8], [-0.04, -6.28, 40.48], [1.42, -5.44, 38.25], [1.42, -7.12, 36.98], [-0.03, -6.28, 35.7], [1.42, -5.44, 33.29], [1.4, -7.14, 32.41], [-4.42, -3.75, 45.32], [-2.95, -2.91, 43.08], [-2.96, -4.59, 41.8], [-4.42, -3.75, 40.48], [-2.95, -2.91, 38.25], [-2.96, -4.6, 36.98], [-4.42, -3.75, 35.69], [-2.96, -2.91, 33.38], [-2.94, -4.59, 32.43], [1.42, -3.75, 45.32], [-5.87, -2.91, 43.08], [-5.88, -4.59, 41.8], [1.42, -3.75, 40.48], [-5.87, -2.91, 38.25], [-5.87, -4.6, 36.97], [1.42, -3.76, 35.68], [-5.86, -2.91, 33.27], [-5.87, -4.6, 32.41], [-1.5, -3.75, 45.32], [-0.04, -2.91, 43.08], [-0.04, -4.59, 41.8], [-1.5, -3.75, 40.48], [-0.04, -2.91, 38.25], [-0.03, -4.59, 36.98], [-1.49, -3.75, 35.7], [-0.04, -2.91, 33.31], [-0.05, -4.6, 32.4], [-5.88, -1.22, 45.32], [-4.41, -0.38, 43.08], [-4.42, -2.07, 41.8], [-5.88, -1.23, 40.48], [-4.41, -0.38, 38.25], [-4.41, -2.07, 36.98], [-5.88, -1.23, 35.69], [-4.41, -0.39, 33.42], [-4.39, -2.05, 32.42], [-0.04, -1.22, 45.32], [-7.33, -0.38, 43.08], [-7.34, -2.07, 41.8], [-0.04, -1.23, 40.48], [-7.33, -0.38, 38.25], [-7.34, -2.07, 36.98], [-0.04, -1.23, 35.68], [-7.32, -0.38, 33.29], [-7.33, -2.07, 32.41], [-2.96, -1.22, 45.32], [-1.49, -0.38, 43.08], [-1.5, -2.07, 41.8], [-2.96, -1.23, 40.48], [-1.49, -0.38, 38.25], [-1.49, -2.07, 36.98], [-2.95, -1.22, 35.7], [-1.5, -0.39, 33.28], [-1.51, -2.09, 32.4]], "largest_force_eV_per_A": 0.055}, "notes_on_the_results": {"warnings": ["RbPrSe₂'s bare levels, and so the dipole, are those of its partly filled plane, and may be far from a real surface's. So may the line-up, where the crystals hardly bond.", "The Fermi level has reached r²SCAN's own valence band, whose carriers hold it back, so the barriers are less sure. The edges are read just behind the relaxed atoms."]}, "run_times": ["structure search with the learned potential PET-MAD and D3 (129 atoms): 225 s on 16 vCPUs (AMD EPYC).", "r²SCAN+rVV10 potentials and edges of a bulk crystal in our DFT code (4 atoms): 6 s on 16 vCPUs (AMD EPYC).", "HSE06 band edges of a bulk crystal in our DFT code (4 atoms): 21 s on 16 vCPUs (AMD EPYC).", "r²SCAN+rVV10 relaxation of a slab in our DFT code, 5 runs (48 to 129 atoms): 77 to 589 s each on 16 vCPUs (AMD EPYC, Intel Xeon).", "r²SCAN+rVV10 single point of a slab in our DFT code, 5 runs (48 to 129 atoms): 62 to 746 s each on 16 vCPUs (AMD EPYC, Intel Xeon)."]}